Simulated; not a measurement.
{"subject": "Segregation of Be to the Σ5 (210)[001] symmetric tilt boundary of Mo (bcc)", "series": ["Guests at the Σ5 (210)[001] symmetric tilt boundary of Mo (bcc), in which the guest changes", "Be at the grain boundaries of Mo (bcc), in which the boundary changes", "Be at the Σ5 (210)[001] symmetric tilt boundary of bcc metals, in which the host changes"], "method": "Plane-wave PAW r²SCAN, at a cutoff of 450 eV, with no spin–orbit coupling, zero-point energy or entropy. The periodic cell has 146 sites and one guest for every 0.89 nm² of the boundary, 7.0 Å from its images. Its size is fixed, and its second boundary, whose atoms are held, is 13.1 Å away. The learned potential PET-MAD proposed forms at the boundary from 94 starts. r²SCAN relaxed 8 of those forms, mostly the likeliest to be lowest. The perfect crystal, in a cell of 128 sites, was searched likewise. The starts had the guest both on sites and in holes, and an atom that it replaces goes to the perfect crystal. A guest beside a vacancy wasn't tried, and a large one may lie lower there. Relaxations ran to 0.015 eV/Å, looser than the program's default, on 4 k-points with a Gaussian smearing of 0.25 eV. Each energy is a single point on 24 k-points, at a smearing of 0.15 eV, with a search for lower electronic states, extrapolated to no smearing. In those the program solves a few k-points and interpolates to the rest, which isn't its default, and the search's trials take a coarser mesh. The other cells' meshes are about as dense. The other methods are such single points on r²SCAN's lowest structures, scaled to their own volume of Mo: PBEsol (300 eV, lengths × 0.9932) and RPBE (300 eV, lengths × 1.008). Neighbours are an element's atoms up to 1.25 times as far as its nearest. A Bader charge is left out where the program warned that the basins are ill-defined. A segregation energy is a form's energy less that of the guest's lowest form in the perfect crystal, so a negative one means that the boundary binds it. Whether the guest would dissolve or precipitate isn't tested.", "known_errors": "In our tests on 14 cases in metals, twice the area moved the lowest segregation energy by 0.04 eV on average (6% of the mean size, and at most 0.20 eV), and the change in the work of separation by 0.05 eV on average (5% of the mean size, and at most 0.39 eV). Harder searches on other potentials found a form over 0.05 eV lower, in the bulk or at the boundary, in none of 40 random cases, and on the faces in 1 of 40.", "lab_check": "This sort missed its lab check, of segregation energies in metals. Differences between guests' enthalpies in one metal were off by 0.43 eV, or 139% of their measured size. The median of three of our higher-energy boundaries stood for a polycrystal. Ours is the lowest site's energy at 0 K, while a measurement is made hot, and averages over many sites.", "clean_boundary": {"method": "r²SCAN", "crystal": "bcc", "sigma": 5, "disorientation_deg": 36.87, "energy_J_m2": 2.16, "excess_volume_A": 0.24, "work_of_separation_J_m2": 4.6, "roomiest_hole_radius_A": 2.07, "roomiest_hole_radius_in_the_bulk_A": 1.76, "repeat_in_coincidence_cells": 4, "found_by": "A search of 8,089 trials on interatomic potentials, ranked by the learned PET-MAD, varied the grains' slide, the boundary's number of atoms and its repeat, at the crystal's composition. r²SCAN relaxed the lowest candidates, and this is the lowest of those that ended soundly, or the simplest that ties with it. Another form lies within 3% of its energy."}, "in_the_perfect_crystal": [{"form": "in place of Mo", "r²SCAN": {"site_without_the_guest": {"neighbours": "14 Mo at a mean 2.91 Å", "Voronoi_volume_A3": 15.6}, "guest_to_neighbours_A": {"Mo": [2.73, 2.73, 2.73, 2.73, 2.73, 2.73, 2.73, 2.73, 3.09, 3.09, 3.1, 3.1, 3.1, 3.1]}, "guest_Voronoi_volume_A3": 15.4, "largest_move_of_the_host_A": 0.06, "guest_Bader_charge_e": 0.71}}], "at_the_boundary": [{"form": "in place of Mo, 0.7 Å from the plane", "such_places_per_nm2": 2.25, "r²SCAN": {"site_without_the_guest": {"neighbours": "9 Mo at a mean 2.73 Å", "Voronoi_volume_A3": 15.8}, "guest_off_that_site_A": 0.69, "guest_to_neighbours_A": {"Mo": [2.42, 2.43, 2.44, 2.44, 2.44, 2.53, 2.54, 2.57, 2.71, 2.93]}, "guest_Voronoi_volume_A3": 12.2, "largest_move_of_the_host_A": 0.86, "guest_Bader_charge_e": 1.17, "segregation_energy_eV": -1.53}}, {"form": "in place of Mo, 0.7 Å from the plane", "such_places_per_nm2": 2.25, "r²SCAN": {"site_without_the_guest": {"neighbours": "9 Mo at a mean 2.75 Å", "Voronoi_volume_A3": 16.4}, "guest_off_that_site_A": 0.91, "guest_to_neighbours_A": {"Mo": [2.43, 2.43, 2.44, 2.44, 2.44, 2.53, 2.54, 2.57, 2.71, 2.93]}, "guest_Voronoi_volume_A3": 12.2, "largest_move_of_the_host_A": 0.82, "guest_Bader_charge_e": 1.17, "segregation_energy_eV": -1.51}}, {"form": "in place of Mo, 0.7 Å from the plane", "such_places_per_nm2": 1.13, "r²SCAN": {"site_without_the_guest": {"neighbours": "8 Mo at a mean 2.70 Å", "Voronoi_volume_A3": 16.4}, "guest_off_that_site_A": 1.22, "guest_to_neighbours_A": {"Mo": [2.42, 2.43, 2.44, 2.44, 2.44, 2.53, 2.55, 2.57, 2.71, 2.93]}, "guest_Voronoi_volume_A3": 12.2, "largest_move_of_the_host_A": 1.03, "guest_Bader_charge_e": 1.16, "segregation_energy_eV": -1.49}}, {"form": "interstitial, 1.1 Å from the plane", "such_places_per_nm2": 2.25, "r²SCAN": {"nearest_site_of_the_clean_cell_A": 1.85, "guest_to_neighbours_A": {"Mo": [2.27, 2.27, 2.32, 2.33, 2.33, 2.34, 2.35, 2.58]}, "guest_Voronoi_volume_A3": 10.7, "largest_move_of_the_host_A": 0.44, "guest_Bader_charge_e": 1.13, "segregation_energy_eV": -0.65}}, {"form": "in place of Mo, 2.5 Å from the plane (the tightest site)", "such_places_per_nm2": 2.25, "r²SCAN": {"site_without_the_guest": {"neighbours": "13 Mo at a mean 2.85 Å", "Voronoi_volume_A3": 15.2}, "guest_to_neighbours_A": {"Mo": [2.53, 2.55, 2.62, 2.63, 2.72, 2.72, 2.78, 2.78, 2.88, 2.94, 3.08, 3.1]}, "guest_Voronoi_volume_A3": 14.6, "largest_move_of_the_host_A": 0.22, "guest_Bader_charge_e": 0.78, "segregation_energy_eV": -0.64}}, {"form": "interstitial, 1.1 Å from the plane", "such_places_per_nm2": 2.25, "r²SCAN": {"nearest_site_of_the_clean_cell_A": 1.64, "guest_to_neighbours_A": {"Mo": [2.27, 2.27, 2.32, 2.33, 2.33, 2.34, 2.35, 2.58]}, "guest_Voronoi_volume_A3": 10.7, "largest_move_of_the_host_A": 0.76, "guest_Bader_charge_e": 1.13, "segregation_energy_eV": -0.63}}, {"form": "in place of Mo, 1.4 Å from the plane (the roomiest site)", "such_places_per_nm2": 2.25, "r²SCAN": {"site_without_the_guest": {"neighbours": "15 Mo at a mean 3.06 Å", "Voronoi_volume_A3": 18.1}, "guest_to_neighbours_A": {"Mo": [2.71, 2.71, 2.71, 2.73, 2.75, 2.77, 2.89, 2.99, 3.1, 3.12, 3.17]}, "guest_Voronoi_volume_A3": 17.4, "largest_move_of_the_host_A": 0.43, "guest_Bader_charge_e": 0.64, "segregation_energy_eV": 0.3}}], "lowest_form": {"segregation_energy_eV": {"r²SCAN": -1.53, "PBEsol": -1.44, "RPBE": -1.45}, "agreement": "The methods agree on the sign. In r²SCAN, PBEsol and RPBE the boundary binds the guest. They span 0.09 eV, or 6% of the largest."}, "cohesion": {"method": "The cell is parted at the weakest cut that was found for the clean boundary (others may be as weak) by 13 Å of vacuum, with a dipole correction, and relaxed. The change in the work of separation is the guest's energy on the faces less that in its lowest form at the boundary (Rice and Wang's measure), so a positive one strengthens it and a negative one embrittles it. This is ideal brittle parting, with no plasticity, and it matters only as far as the guest gathers there. r²SCAN relaxed 6 of the potential's forms on the faces. Some places that would also draw an added Mo atom out of the perfect crystal aren't counted for an added guest.", "lab_check": "This sort passed its lab check, of the sign of a guest's effect on cohesion in metals. Most of those measurements are loose, and the size of the change is unchecked.", "with_the_guest_in_its_lowest_form_on_or_just_under_either_face": {"form": "in place of Mo, 0.3 Å beneath the outermost plane of a face", "r²SCAN": {"site_without_the_guest": {"neighbours": "7 Mo at a mean 2.77 Å"}, "guest_to_neighbours_A": {"Mo": [2.45, 2.45, 2.51, 2.51, 2.7, 3.02, 3.03]}, "largest_move_of_the_host_A": 0.09, "change_in_work_function_eV": 0.02, "segregation_energy_eV": -1.53}, "change_in_work_of_separation_eV_per_guest": {"r²SCAN": 0.0, "PBEsol": -0.01, "RPBE": 0.11}, "at_this_coverage": {"r²SCAN": {"J_m2": 0.0, "percent_of_the_clean_work": 0.0}}, "agreement": "In RPBE it raises the work of separation of the boundary. In r²SCAN and PBEsol the value is within 0.05 eV of zero. They span 0.12 eV, or 109% of the largest."}, "with_the_guest_left_where_that_cut_finds_it": "the same form"}, "structure": {"about": "The lowest form at the boundary, relaxed in r²SCAN, in Å, from the guest outwards. The boundary is normal to z.", "cell": [[12.603, 0.0, 0.0], [0.0, 7.045, 0.0], [0.0, 0.0, 26.192]], "atoms": "Be 0.00 0.00 0.00; Mo -1.51 0.84 -1.70; Mo 2.24 0.51 0.78; Mo 1.55 0.84 -1.68; Mo -2.27 0.51 0.75; Mo 0.01 -1.72 1.73; Mo -1.50 -2.01 -0.33; Mo 1.53 -2.00 -0.33; Mo 0.01 2.57 -0.05; Mo 0.02 -1.30 -2.38; Mo 0.00 1.00 2.76; Mo 0.02 1.56 -3.73; Mo -1.58 3.03 2.17; Mo 1.58 3.03 2.18; Mo -3.18 -1.86 1.74; Mo -3.10 -1.28 -2.33; Mo 3.19 -1.86 1.74; Mo 3.14 -1.28 -2.32; Mo -1.59 -1.14 3.72; Mo 1.59 -1.14 3.73; Mo -3.11 2.92 -0.73; Mo 3.14 2.91 -0.71; Mo -3.18 0.96 3.09; Mo 3.18 0.96 3.12; Mo -1.55 -0.58 -4.46; Mo 1.60 -0.58 -4.44; Mo -1.55 -3.43 -2.99; Mo 1.60 -3.43 -2.98; Mo -4.62 0.85 -1.57; Mo 4.69 0.85 -1.55; Mo 4.91 0.54 0.96; Mo -4.69 -1.88 -0.31; Mo -4.95 0.53 0.92; Mo 4.72 -1.88 -0.31; Mo -3.13 1.56 -3.71; Mo 3.18 1.56 -3.70; Mo 0.00 -3.30 4.35; Mo -1.56 1.66 5.08; Mo 1.56 1.66 5.09; Mo 0.00 -0.46 5.77; Mo 0.03 -2.69 -5.14; Mo -4.72 3.01 2.21; Mo 4.73 3.02 2.22; Mo -4.74 -1.18 3.78; Mo 4.74 -1.18 3.79; Mo -3.15 -3.30 4.42; Mo 3.15 -3.30 4.43; Mo -4.69 -0.57 -4.39; Mo 1.60 2.26 -5.83; Mo -1.55 2.26 -5.85; Mo 4.75 -0.57 -4.37; Mo -4.70 -3.41 -2.94; Mo 4.75 -3.41 -2.93; Mo 0.03 0.16 -6.55; Mo -3.12 -2.68 -5.11; Mo 3.17 -2.67 -5.09; Mo -3.15 -0.48 5.85; Mo 3.15 -0.48 5.86; Mo -6.30 -1.89 1.75; Mo -6.28 -1.26 -2.31; Mo -6.29 2.89 -0.68; Mo -6.30 0.96 3.18; Mo -1.58 -2.59 6.51; Mo -4.72 1.65 5.16; Mo 1.57 -2.59 6.52; Mo 4.72 1.65 5.17; Mo -3.12 0.16 -6.54; Mo 3.18 0.16 -6.52; Mo -6.27 1.57 -3.66; Mo 0.00 2.35 7.20; Mo 1.60 -1.94 -7.23; Mo -1.55 -1.94 -7.25; Mo -4.70 2.26 -5.79; Mo 4.75 2.27 -5.78; Mo -1.57 0.24 7.93; Mo 1.57 0.24 7.94; Mo -3.15 2.34 7.24; Mo 3.15 2.34 7.26; Mo 6.30 -3.31 4.45; Mo -4.73 -2.60 6.56; Mo 4.72 -2.60 6.57; Mo 0.03 2.97 -7.97; Mo -6.27 -2.67 -5.08; Mo 6.30 -0.49 5.91; Mo 0.00 -1.87 8.59; Mo -4.70 -1.94 -7.19; Mo 4.76 -1.93 -7.17; Mo 1.61 0.90 -8.67; Mo -1.54 0.91 -8.70; Mo -3.11 2.97 -7.94; Mo -6.27 0.17 -6.50; Mo 3.18 2.98 -7.92; Mo -4.73 0.23 7.98; Mo 4.72 0.22 7.99; Mo -3.15 -1.88 8.63; Mo 3.14 -1.88 8.66; Mo 0.04 -1.23 -9.35; Mo -4.69 0.89 -8.64; Mo 4.76 0.89 -8.62; Mo 6.30 2.34 7.29; Mo 3.20 -1.22 -9.31; Mo -3.13 -1.23 -9.33; Mo -1.58 3.03 9.34; Mo 1.58 3.03 9.35; Mo 0.00 0.94 10.06; Mo -6.27 2.97 -7.90; Mo -3.15 0.94 10.08; Mo 3.15 0.94 10.10; Mo 1.66 -3.34 -10.01; Mo -1.56 -3.33 -10.09; Mo -1.56 -1.19 10.71; Mo 6.30 -1.88 8.70; Mo 1.55 -1.18 10.73; Mo -4.74 3.02 9.38; Mo 4.72 3.02 9.40; Mo 0.01 1.70 -10.97; Mo -6.28 -1.23 -9.28; Mo 3.15 1.64 -10.90; Mo 1.63 -0.56 -11.35; Mo 4.76 -3.37 -9.89; Mo -4.71 -3.36 -9.92; Mo -1.56 -0.59 -11.37; Mo -3.09 1.66 -10.95; Mo -0.01 -3.34 11.32; Mo -4.71 -1.19 10.76; Mo 4.72 -1.20 10.78; Mo 6.30 0.95 10.14; Mo -3.13 -3.33 11.35; Mo -4.73 -0.56 -11.34; Mo 3.10 -3.32 11.43; Mo 4.76 -0.52 -11.33; Mo -1.60 1.61 12.30; Mo 1.60 1.64 12.34; Mo -6.25 1.61 -10.87; Mo -0.01 -0.52 12.77; Mo 1.13 -2.98 -12.51; Mo -1.44 -2.97 -12.67; Mo 3.63 -2.98 -12.25; Mo -3.12 -0.56 12.77; Mo 3.12 -0.56 12.78; Mo -3.92 -3.06 -12.38; Mo -4.76 1.66 12.38; Mo 4.75 1.70 12.41; Mo -6.29 -3.31 11.53; Mo 6.19 -2.97 -12.09; Mo -6.28 -0.59 12.80"}, "run_times": ["relaxations with the learned potential PET-MAD, which propose the guest's sites, 4 runs (128 to 146 atoms): 133 to 328 s each on 16 vCPUs (AMD EPYC, Intel Xeon).", "r²SCAN relaxation, 17 runs (128 to 147 atoms): 176 to 2,124 s each on 8 vCPUs (AMD EPYC, Intel Xeon).", "r²SCAN single point, with a search for lower electronic states, in the DFT code, 2 runs (128 atoms): 340 to 1,116 s each on 16 vCPUs (AMD EPYC, Intel Xeon).", "PBEsol stresses of the perfect crystal, for its lattice, in the DFT code (1 atoms): 5 s on 16 vCPUs (AMD EPYC).", "PBEsol single point, with a search for lower electronic states, in the DFT code, 2 runs (128 atoms): 144 to 357 s each on 16 vCPUs (AMD EPYC, Intel Xeon).", "RPBE stresses of the perfect crystal, for its lattice, in the DFT code (1 atoms): 4 s on 16 vCPUs (AMD EPYC).", "RPBE single point, with a search for lower electronic states, in the DFT code, 2 runs (128 atoms): 100 to 156 s each on 16 vCPUs (AMD EPYC, Intel Xeon).", "r²SCAN single point, with a search for lower electronic states, in the DFT code (146 atoms): 43 s on one H200.", "r²SCAN single point, with a search for lower electronic states, in the DFT code, 11 runs (146 to 147 atoms): 43 to 117 s each on one H100.", "PBEsol single point, with a search for lower electronic states, in the DFT code, 2 runs (146 atoms): 23 to 29 s each on one H100.", "PBEsol single point, with a search for lower electronic states, in the DFT code, 2 runs (146 atoms): 21 to 32 s each on one H200.", "RPBE single point, with a search for lower electronic states, in the DFT code, 2 runs (146 atoms): 23 to 45 s each on one H100.", "RPBE single point, with a search for lower electronic states, in the DFT code, 2 runs (146 atoms): 25 to 26 s each on one H200.", "r²SCAN relaxation (146 atoms): 13 s on one H200.", "r²SCAN relaxation, 11 runs (146 to 147 atoms): 14 to 33 s each on one H100."]}